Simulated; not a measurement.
{"film": "amorphous In–Ga–Zn oxide (In:Ga:Zn = 1:1:2)", "defect": "an added O₂ molecule", "series": "O₂ molecules in amorphous In–Ga–Zn oxide (In:Ga:Zn = 1:1:2), from site to site", "method": "Plane-wave PAW DFT in our DFT code, at the one k-point (¼, ¼, ¼) and at the film's own fixed lattice. r²SCAN found the structures, with the middle of a smooth cutoff at 330 eV in the searches and then at 540 eV. HSE06, DD-PBE0 and HISS are single points at those structures, at 510 eV. DD-PBE0 has 1/ε∞ = 0.28 of exact exchange, by the film's calculated ε∞, and HISS is a double range-separated hybrid. An even number of electrons was relaxed without spin, and then tested for a lower magnetic state in r²SCAN, but not in the hybrids. \"HSE06, relaxed\" is no single point, but has each structure converged again in HSE06. At each charge DFT relaxed starting structures about the site. Where a first round of those gave a form of the wanted sort, with an even number of electrons, a learned potential proposed more. The lowest form of that sort was taken, which needn't be the lowest in the cell. Where hops were searched, it then settled, step by step, into any lower minimum that it reaches with its charge kept, either over less than 0.2 eV or, if that minimum is no hop away, by a way no higher than its lowest hop. The film wasn't annealed about it. The two added O stay bonded: as a molecule at 0, a superoxide at −1 and a peroxide at −2. Unlike other even forms, the molecule was relaxed with spin, as a triplet, and has to keep at least 1.4 of its spin of 2 on its own atoms. Two separate added O may lie lower, and so may the charge −4, as two oxide ions. The first starts lay within about 3.5 Å of the chosen O, and were followed wherever they relaxed to. No dispersion correction was added, which would lower a molecule's energy in the film. Its turning and rattling are treated as harmonic vibrations, which is crude in a wide void. A hop moves the defect by over 1.5 Å, or changes which anions are bonded to each other. It keeps its charge all the way, and in r²SCAN has a barrier back of at least 0.15 eV. Ways on which the charge leaves for a band weren't aimed at, and don't count. A hop may only cross the void that it's in, and leaving that can take several times as much, so the lowest doesn't show how mobile it is. It starts beside its cell's widest void, so the barriers to leaving that are probably higher than those between narrower places. Only the triplet's moves to other voids were aimed at, and at most sites only to those in which the molecule has at least 1.6 of its spin. That shuts out narrow voids, and any where it shares its spin with the film's O. A way counts if it keeps 1.4 at every minimum, though it may have less at a saddle. Splitting, or bonding to the film's O as a singlet, may be easier. A hop's barrier is r²SCAN's highest saddle over the start, with no zero-point energy or correction for images. Where it has several, those within 0.1 eV of that one were tested too, and some lower ones, as where its prefactor is large. Its rate adds the waiting time over any of them that lengthens the wait by a quarter or more in some method. An untested one may still be the slowest. A rate is along that one way, and counts no time in any minimum but the start. A hop's end may fall further. A single hop may be undone, so these aren't the activation energies of diffusion. Climbing-image nudged elastic bands (NEBs) ran towards the likeliest neighbouring minima. A saddle was sought at each hump, and any that converged was relaxed down both sides, until saddles, or NEBs with no hump, joined the two ends, or a few rounds had run. The lowest hops found are given, with each sort of end in turn. Rates are from harmonic transition-state theory with quantum modes and no thermal expansion, times Skodje and Truhlar's tunnelling factor for a parabolic barrier. A prefactor is one saddle's rate divided by exp(−barrier/kT), so it includes the zero-point energy, which the barrier leaves out. Every method's rate has r²SCAN's prefactor, in which any other mode within 15 cm⁻¹ of zero counts as 15. The modes are the whole cell's, at the lower cutoff. Structures and charges are r²SCAN's. A way that was still unjoined after a few rounds of NEBs was dropped, unless those put it under every joined hop, in which case more were run. In, Ga and Zn count as bonded to O, F or N within 2.65, 2.35 and 2.5 Å, and to Cl within 0.35 more. Two anions are bonded within 2.1 Å, or 2.3 with Cl. A metal's count of O leaves out an added O₂. Its bond to O is broken or made if it passes that length by 0.15 Å on both sides.", "film's_making": "The film is modelled by 8 cubic, periodic and stoichiometric cells of 162 atoms, with no surface and no hydrogen of their own. A learned potential cooled each from a melt, at 30 K/ps from 1,900 to 700 K, at no pressure. Most compositions were cooled more slowly, but those like this one then tend to crystallise. r²SCAN relaxed the cells to zero pressure, though a cube keeps a shear stress of about 1 GPa, and aged them: it put a vacancy (neutral, and +2) or a proton at each O, or a hydride beside each metal atom, relaxed, undid that and relaxed again, and kept any form that was over 0.04 eV lower with no O–O or metal–metal bond. A wider search can still find lower ones. A sputtered or ALD film isn't made so, and its structure may differ.", "known_errors": "At 14 sites of seven such defects in two compositions, r²SCAN's search was repeated with about twice the starts and paths. Two, of F and Cl in an O's place, found lower starts and hadn't ended. Of the others' 14 lowest barriers, eight stayed within 0.05 eV, and six fell, by 3 to 23%, so a lower hop is often missed. Converged again in cells four times as large, in r²SCAN at the lower cutoff, 13 barriers moved by 0.06 eV (root mean square; 4% of their mean), and one of them by about 20%. Another, which moves 26 atoms, didn't converge there. At the same structures, 94 r²SCAN barriers, none of them O₂'s, differed in VASP by 0.05 eV (root mean square; 4% of their mean), and the oxide ion's by 9%. Against the RPA at the same structures, 131 barriers of F, Cl, N₂ and the oxide ion differed by 8% in r²SCAN, 4% in HSE06, 5% in DD-PBE0 and 14% in HISS (root mean squares, over their mean of 1.3 eV). These defects' prefactors weren't tested, and nor was the harmonic approximation.", "lab_check": "We know of no measured barrier or rate that is surely this defect's, so these values are unchecked.", "cell": {"atoms": "In18 Ga18 Zn36 O90", "side_Å": 12.91, "film's_density_g/cm³": 5.67}, "site": "cell 7, site 97, an O that was chosen beside its cell's widest void", "charges": [{"charge": "0", "start": {"it_is": "a triplet O₂ molecule", "bonds": ["O–O at 1.207 Å"], "its_anions": [{"atom": "O", "its_metals_(and_how_many_O_each_has)": "none", "Bader_charge_e": -0.08, "spin": 0.91}, {"atom": "O", "its_metals_(and_how_many_O_each_has)": "none", "Bader_charge_e": 0.01, "spin": 0.97}]}, "other_charges'_lowest_forms,_with_electrons_at_the_conduction_edge": {"−1": {"away_Å": 0.9, "over_this_start,_with_that_move_but_no_barrier_eV": {"r²SCAN": -0.65, "HSE06": -0.78, "DD-PBE0": -1.14, "HISS": -0.95, "HSE06, relaxed": -0.81}}, "−2": {"away_Å": 1.1, "over_this_start,_with_that_move_but_no_barrier_eV": {"r²SCAN": -1.46, "HSE06": -1.87, "DD-PBE0": -2.67, "HISS": -2.57, "HSE06, relaxed": -1.94}}}, "search": "12 relaxations at neighbouring places, 8 NEBs and 6 saddles, some of which may be the same", "hops": [{"hop": "O₂ moves to another place", "its_move_Å": 6.09, "saddles_on_the_way": 2, "film's_change": {"furthest_move": "O by 6.71 Å", "move_over_0.5_Å": "3 O"}, "saddle": {"its_unstable_mode_moves_most": "O", "bonds": ["O–O at 1.223 Å"], "its_anions": [{"atom": "O", "its_metals_(and_how_many_O_each_has)": "Zn at 2.47 Å (4 O)", "Bader_charge_e": -0.13, "spin": 0.83}, {"atom": "O", "its_metals_(and_how_many_O_each_has)": "none", "Bader_charge_e": -0.07, "spin": 0.9}], "atoms_within_3.5_Å_of_the_moving_O_xyz": "O 0.00 0.00 0.00; O -1.17 0.35 0.01; O -0.93 -1.54 -1.69; O 1.84 1.28 1.15; O -0.72 -0.32 2.41; Ga 0.69 0.77 2.43; Zn -1.00 0.25 -2.45; O -0.45 2.00 -1.87; In 0.93 2.69 -0.17; Zn -2.31 -1.91 -0.43; Ga 0.58 -2.53 -1.97; Zn -2.60 0.20 2.12", "imaginary_wavenumber_cm⁻¹": 114}, "end": {"it_is": "a triplet O₂ molecule", "bonds": ["O–O at 1.226 Å"], "its_anions": [{"atom": "O", "its_metals_(and_how_many_O_each_has)": "Zn at 2.20 Å (4 O)", "Bader_charge_e": -0.11, "spin": 0.82}, {"atom": "O", "its_metals_(and_how_many_O_each_has)": "Zn at 2.30 Å (4 O)", "Bader_charge_e": -0.12, "spin": 0.83}]}, "end_over_the_start_eV": {"r²SCAN": 0.2, "HSE06": 0.46, "DD-PBE0": 0.48, "HISS": 0.52, "HSE06, relaxed": 0.4}, "barrier_eV": {"r²SCAN": 1.73, "HSE06": 1.91, "DD-PBE0": 1.92, "HISS": 2.0, "HSE06, relaxed": 1.89}, "barrier's_range_across_methods": {"eV": 0.27, "percent_of_their_mean": 14}, "zero-point_change_eV": 0.01, "rates": {"100 °C": {"prefactor_THz": 0.49, "log10_of_the_rate_per_second": {"r²SCAN": -11.7, "HSE06": -14.1, "DD-PBE0": -14.3, "HISS": -15.3, "HSE06, relaxed": -13.8}, "range_in_decades": 3.6}, "250 °C": {"prefactor_THz": 0.48, "log10_of_the_rate_per_second": {"r²SCAN": -5.0, "HSE06": -6.7, "DD-PBE0": -6.8, "HISS": -7.6, "HSE06, relaxed": -6.5}, "range_in_decades": 2.6}, "400 °C": {"prefactor_THz": 0.47, "log10_of_the_rate_per_second": {"r²SCAN": -1.3, "HSE06": -2.6, "DD-PBE0": -2.7, "HISS": -3.3, "HSE06, relaxed": -2.5}, "range_in_decades": 2.0}}}], "notes": ["In r²SCAN, HSE06, DD-PBE0, HISS and relaxed HSE06, another charge's lowest form lies under the top of every hop that was found, so it may sooner change its charge in a film that has free electrons. Doing so in place may take more."]}], "note_on_the_runs": "A run of rough relaxations has up to four, with the time of all and the steps of the longest.", "run_times": ["rough r²SCAN relaxations of a search, in our DFT code, 3 runs (164 atoms): 900 to 2,939 s each on 8 vCPUs (AMD EPYC, Intel Xeon).", "rough r²SCAN bands, with their saddles and descents, in our DFT code, 8 runs (164 atoms): 1,231 to 17,358 s each on 8 vCPUs (AMD EPYC, Intel Xeon).", "r²SCAN saddle search and single point, in our DFT code (164 atoms): 592 s on 16 vCPUs (AMD EPYC).", "single points in HSE06, DD-PBE0, HISS, with the search for lower states, in our DFT code, 2 runs (164 atoms): 248 to 284 s each on one H100.", "HSE06 saddle search and single point, in our DFT code (164 atoms): 103 s on one H100.", "r²SCAN relaxation and single point, in our DFT code (164 atoms): 673 s on 16 vCPUs (AMD EPYC).", "HSE06 relaxation and single point, in our DFT code (164 atoms): 80 s on one H100.", "the whole cell's rough r²SCAN force constants, by finite differences, in our DFT code (164 atoms): 382 s on one H100.", "the whole cell's rough r²SCAN force constants, by finite differences, in our DFT code (164 atoms): 17,267 s on 8 vCPUs (Intel Xeon)."]}